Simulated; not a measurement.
{"material": "Pm-3m TmMg(100) on P31c Si₃N₄(10-10)", "family": "metals on semiconductors and insulators", "design": {"substrate": "Si3N4 P31c", "film": "TmMg", "fit": 1}, "method": "One abrupt interface between two stoichiometric slabs in vacuum, at 0 K, with the film strained to the substrate. Indices are on the axes of each space group's standard setting. Each crystal was relaxed beforehand in r²SCAN+rVV10 in VASP. The learned potential PET-MAD ranked its faces and endings, and with D3 chose the arrangement, and but for magnetic metals and some other magnets set the film's thinning and inner displacements and each slab's far face, which DFT holds as they are. r²SCAN+rVV10 in our DFT code (PAW, 480 eV, dipole correction) relaxed up to 6 Å on each side of the interface, and the same atoms of each slab alone, for up to three pairs of endings. The values are those of the pair with the highest work of separation less the cost of its two cuts, which is the potential's less what the bare slabs gain in DFT. Band edges are those of the unstrained bulk crystals in HSE06, plus any spin–orbit shift from r²SCAN in VASP, lined up by the atoms' potentials in each slab's middle, and followed to the interface along any field there.", "check_against_measurements": {"summary": "The barriers were compared with published measurements on 249 pairs, whatever face was measured and with a pair's two barriers related by its measured gap, and were 0.45 eV off for electrons and 0.53 for holes (root mean square), with the largest misses on wide gaps. Their differences between two substrates under one metal beat predicting none, though for electrons only narrowly without the gaps of over 5 eV, but those between two metals on one substrate didn't: they were 0.44 eV off against 0.38, though 70% of those measured at 0.2 eV or more had the right sign. The works were compared with those of 62 pairs, mostly from liquid drops on ceramics or glass and then raised by 28% (the median by which the solid metals' calculated surface energies exceed their liquids' measured surface tensions), and were 0.76 J/m² too high on average, most of all on nitrides, SiC and diamond, and their differences were worse than predicting none (1.04 against 0.54 J/m²). The dipole is unchecked. Where two metals' barriers were calculated to differ by 0.65 eV or more, the measured difference was typically a third of that, so a ranking of metals is the calculation's, and may not hold in real contacts. The 25 electron barriers that were calculated at 0.6 eV or less, with 1.5 eV or more for holes, were 0.5 eV too low on average. About a fifth of the library was added after this comparison: most of its magnets, ordered alloys and semimetals, every crystal of over 24 atoms, and those with Pr, Nd or a noble gas. Eleven electron barriers with those metals, seven of them Cr's, were then 0.77 eV off, or 0.43 without Cr on BN, which was 2.2 eV too low. Three more were stopped unfinished.", "properties": {"electron barrier": {"bar": "missed, with an error in a change of substrate of 0.63 eV, against a bar of 0.40 and 1.31 for predicting no change", "least_change_taken_as_resolved": "0.65 eV"}, "hole barrier": {"bar": "missed, with an error in a change of substrate of 0.80 eV, against a bar of 0.40 and 1.71 for predicting no change", "least_change_taken_as_resolved": "0.8 eV"}}, "failed": {"a barrier's change between two metals on one substrate": "an error of 0.44 eV, against a bar of 0.40 and 0.38 for predicting no change", "work of separation": "an error in a change of 1.04 J/m², against a bar of 0.45 and 0.54 for predicting no change"}}, "known_limit": "Against measurements of liquid metals on crystals with a gap, this method's works of separation did worse than predicting no change. They are those of ideal, clean faces, and can be many times the measured ones, above all on diamond, SiC and nitrides. Where our DFT code holds a lanthanide's 4f shell in the core, it uses pslibrary's PAW files with an added f projector. That projector was set by agreement with VASP, so a repeat in VASP isn't wholly independent.", "warnings": ["The 4f electrons of Tm are held in the core, as for a trivalent atom, by pslibrary's PAW files with an added f projector that was set by agreement with VASP.", "Only those faces of Si₃N₄ that have small cells were tried, so it may have one of lower energy.", "Nothing tests how far the two crystals would react in time, or whether this interface could be grown. Other faces, endings or oxygen contents can give very different values."], "caution": "Some of these results are doubtful; see the notes after them.", "substrate": {"formula": "Si3N4", "space_group": "P31c", "lattice_lengths_A": [7.744, 7.744, 5.614], "face": "(10-10)", "cells_in_the_ending": 1, "outer_planes_before_relaxing": "Si, SiN at 0.7 Å, N₄ at 1.2 Å, Si at 1.7 Å (the cut goes through a plane of Si₂, and leaves it partly filled, with Si)", "on_the_relaxed_bare_face": "each element's outermost atom lies at a depth of 0.0 Å for N and 0.4 Å for Si", "hse06_gap_eV": 6.14, "r2scan_rvv10_gap_without_spin_orbit_coupling_eV": 5.31, "spin_orbit_coupling_included": false, "bare_ionisation_energy_eV": 8.07, "bare_electron_affinity_eV": 1.93}, "film": {"formula": "TmMg", "space_group": "Pm-3m", "lattice_lengths_A": [3.736, 3.736, 3.736], "face": "(100)", "cells_in_the_ending": 1, "outer_planes_before_relaxing": "Tm, Mg at 1.9 Å", "on_the_relaxed_bare_face": "each element's outermost atom lies at a depth of 0.0 Å for Tm and 1.8 Å for Mg", "note": "The lattice lengths are the unstrained crystal's, and the bare levels the strained film's.", "bare_work_function_eV": 3.14}, "fit": "6 cells of TmMg(100) on 2 of Si₃N₄(10-10), with [010] along [1-210], in 86.9 Å² and 216 atoms; the film is strained by +3.6% and +0.2% in the plane and −2.2% along its normal", "values": {"electron_barrier_eV": 2.64, "hole_barrier_eV": 3.5, "work_of_separation_J_per_m2": 3.83, "shortest_distance_across_A": 2.15, "interface_dipole_eV": -1.44}, "standard_errors": {"electron_barrier_eV": 0.07, "hole_barrier_eV": 0.07, "interface_dipole_eV": 0.07}, "definitions": {"electron_barrier_eV": "The substrate's conduction edge less the Fermi level.", "hole_barrier_eV": "The Fermi level less the substrate's valence edge.", "work_of_separation_J_per_m2": "The energy to part the interface into two relaxed slabs, with the film still strained.", "shortest_distance_across_A": "The shortest distance between an atom of the substrate and one of the film.", "interface_dipole_eV": "How far joining raises the film's levels against the substrate's, from where a common vacuum level puts them.", "standard_errors": "Rough allowances for tied endings, a field in a slab, charge in r²SCAN's bands or a semimetal's gap on the k-mesh. They aren't statistical, and leave out the method's own error."}, "search": ["the learned potential PET-MAD, with D3's dispersion, relaxed 32 placings of 4 pairs of endings, and has a work of separation of 3.72 J/m² for this one", "Si₃N₄ ends, before relaxing and in one cell of its face, in Si, SiN at 0.7 Å, N₄ at 1.2 Å, Si at 1.7 Å (the cut goes through a plane of Si₂, and leaves it partly filled, with Si)", "TmMg ends, before relaxing and in one cell of its face, in Tm, Mg at 1.9 Å", "the potential has no spin, and was given Y in place of Tm"], "other_endings": ["in the same DFT with Si₃N₄ ending in N₂, Si₂N at 0.5 Å, Si at 1.1 Å, Si at 1.7 Å (the cut goes through a plane of N₄, and leaves it partly filled, with N₂), which ranks 0.27 J/m² behind: electron barrier 3.84 eV, hole barrier 2.31 eV, dipole −2.99 eV and work of separation 3.80 J/m², with a bare ionisation energy of 8.43 eV for Si₃N₄ and Tm–N nearest across (its joined cell's furthest atom, of Tm, moved 2.81 Å; less sure, for a rearranged joined cell and a rearranged bare slab)", "in the same DFT with TmMg ending in Mg, Tm at 1.9 Å, which ranks 1.24 J/m² behind: electron barrier 3.27 eV, hole barrier 2.87 eV, dipole −1.62 eV and work of separation 2.60 J/m², with a bare work function of 3.58 eV for TmMg and Mg–N nearest across (its joined cell's furthest atom, of Mg, moved 3.09 Å; less sure, for a field in a slab, states deep in a bare slab's gap, a rearranged joined cell and a rearranged bare slab)"], "bonding": "shortest distance across 2.15 Å (Tm–N, the film's atom first); contacts within 1.17 times their covalent radii and 0.7 Å of both atoms' shortest: Tm–N 20.7 per nm² at 2.15–2.94 Å, Mg–Si 4.6 per nm² at 2.60–2.90 Å, Tm–Si 9.2 per nm² at 2.66–2.90 Å", "structure": {"cell_A": [[0.0, 7.744, 0.0], [-11.227, 0.0, 0.0], [0.0, 0.0, 48.0]], "symbols": "Si Si N N N N N Si Si Si Si N N N N N N Si Si Si Si N N N N N Si Si Si Si N N N N N Si Si Si Si N N N N N N Si Si Si Si N N N N N Si Si Si Si N N N N N Si Si Si Si N N N N N N Si Si Si Si N N N N N Si Si Si Si N N N N N Si Si Si Si N N N N N N Si Si Si Si N N N N N Si Si Si Si N N N N N Si Si Si Si N N N N N N Si Si Si Si N N N N N Si Si Si Si N N N N N Si Si Si Si N N N N N N Si Si Si Si N N N N N Si Si Mg Tm Mg Tm Mg Tm Mg Tm Mg Tm Mg Tm Mg Tm Mg Tm Mg Tm Mg Tm Mg Tm Mg Tm Mg Tm Mg Tm Mg Tm Mg Tm Mg Tm Mg Tm Mg Tm Mg Tm Mg Tm Mg Tm Mg Tm Mg Tm", "substrate_atoms": 168, "positions_from_the_learned_potential_A": [[-0.04, 0.75, 7.19], [-2.97, 2.34, 7.81], [-4.02, 1.05, 7.33], [-1.34, 1.63, 7.66], [-3.43, 3.83, 7.46], [-5.53, 6.88, 7.68], [-2.66, 6.31, 8.04], [-3.93, 7.31, 8.29], [-1.16, 6.42, 8.8], [-1.21, 1.58, 9.48], [-2.96, 4.72, 8.78], [-1.27, 4.86, 9.47], [-2.72, 2.3, 9.63], [-4.03, 7.73, 9.96], [-1.15, 7.7, 9.97], [-5.45, 2.43, 9.97], [-4.15, 4.97, 10.09], [-0.03, 4.11, 10.4], [-4.01, 1.61, 10.49], [-4.0, 6.41, 11.04], [-1.17, 7.4, 11.64], [-5.39, 6.51, 12.06], [-2.6, 6.5, 12.04], [-0.32, 3.87, 12.14], [-4.08, 1.69, 12.21], [-1.28, 1.16, 12.52], [-0.0, 2.3, 12.79], [-0.0, 5.22, 13.17], [-2.81, 1.35, 13.34], [-2.81, 6.17, 13.72], [-4.08, 5.03, 13.99], [-1.28, 5.56, 14.3], [-3.12, 7.74, 14.37], [-5.4, 2.66, 14.47], [-2.59, 2.63, 14.49], [-3.97, 3.56, 14.91], [-1.17, 2.56, 15.49], [-1.17, 5.5, 16.03], [-2.81, 0.22, 16.06], [-1.28, 1.03, 16.3], [-2.59, 6.32, 16.59], [-3.97, 3.87, 16.61], [-1.16, 3.87, 16.61], [-5.4, 6.32, 16.63], [-4.08, 1.03, 16.91], [-0.0, 0.22, 17.16], [-3.97, 5.5, 17.18], [-3.97, 2.56, 17.73], [-1.17, 3.56, 18.31], [-5.4, 2.63, 18.72], [-2.59, 2.66, 18.74], [-0.32, 0.0, 18.84], [-4.08, 5.56, 18.92], [-1.28, 5.03, 19.22], [-0.0, 6.17, 19.49], [-0.0, 1.35, 19.88], [-2.81, 5.22, 20.04], [-2.81, 2.3, 20.43], [-4.08, 1.16, 20.7], [-1.27, 1.7, 20.99], [-3.11, 3.88, 21.11], [-5.38, 6.52, 21.19], [-2.58, 6.48, 21.23], [-3.96, 7.43, 21.6], [-1.15, 6.44, 22.22], [-1.15, 1.66, 22.7], [-2.78, 4.12, 22.8], [-1.24, 4.92, 23.13], [-2.56, 2.47, 23.3], [-3.97, 7.74, 23.3], [-1.18, 0.05, 23.28], [-5.36, 2.47, 23.26], [-4.06, 4.9, 23.74], [-11.11, 4.1, 23.87], [-3.96, 1.63, 23.82], [-3.99, 6.49, 24.48], [-1.24, 7.54, 24.98], [-5.35, 6.59, 25.56], [-2.61, 6.6, 25.52], [-10.92, 3.86, 25.58], [-4.02, 1.69, 25.57], [-1.28, 1.31, 25.87], [-11.11, 2.32, 26.31], [-2.6, 2.53, 26.37], [-5.66, 0.75, 7.19], [-8.59, 2.34, 7.81], [-9.63, 1.05, 7.33], [-6.95, 1.63, 7.66], [-9.04, 3.83, 7.46], [-11.15, 6.88, 7.68], [-8.28, 6.31, 8.04], [-9.55, 7.31, 8.29], [-6.77, 6.42, 8.8], [-6.82, 1.58, 9.48], [-8.57, 4.72, 8.78], [-6.88, 4.86, 9.47], [-8.33, 2.3, 9.63], [-9.64, 7.73, 9.96], [-6.77, 7.7, 9.97], [-11.06, 2.43, 9.97], [-9.76, 4.97, 10.09], [-5.64, 4.11, 10.4], [-9.63, 1.61, 10.49], [-9.61, 6.41, 11.04], [-6.79, 7.4, 11.64], [-11.0, 6.51, 12.06], [-8.21, 6.5, 12.04], [-5.93, 3.87, 12.14], [-9.7, 1.69, 12.21], [-6.89, 1.16, 12.52], [-5.61, 2.3, 12.79], [-5.61, 5.22, 13.17], [-8.42, 1.35, 13.34], [-8.42, 6.17, 13.72], [-9.7, 5.03, 13.99], [-6.89, 5.56, 14.3], [-8.74, 7.74, 14.37], [-11.01, 2.66, 14.47], [-8.2, 2.63, 14.49], [-9.59, 3.56, 14.91], [-6.78, 2.56, 15.49], [-6.78, 5.5, 16.03], [-8.42, 0.22, 16.06], [-6.89, 1.03, 16.3], [-8.2, 6.32, 16.59], [-9.58, 3.87, 16.61], [-6.78, 3.87, 16.61], [-11.01, 6.32, 16.63], [-9.7, 1.03, 16.91], [-5.61, 0.22, 17.16], [-9.59, 5.5, 17.18], [-9.59, 2.56, 17.73], [-6.78, 3.56, 18.31], [-11.01, 2.63, 18.72], [-8.2, 2.66, 18.74], [-5.93, 0.0, 18.84], [-9.7, 5.56, 18.92], [-6.89, 5.03, 19.22], [-5.61, 6.17, 19.49], [-5.61, 1.35, 19.88], [-8.42, 5.22, 20.04], [-8.42, 2.3, 20.43], [-9.7, 1.16, 20.7], [-6.9, 1.7, 21.02], [-8.75, 3.87, 21.08], [-11.0, 6.51, 21.19], [-8.19, 6.48, 21.22], [-9.58, 7.43, 21.59], [-6.76, 6.44, 22.19], [-6.77, 1.65, 22.75], [-8.39, 4.14, 22.72], [-6.87, 4.92, 23.08], [-8.18, 2.53, 23.4], [-9.57, 0.03, 23.27], [-6.78, 0.01, 23.3], [-10.97, 2.49, 23.26], [-9.6, 4.98, 23.65], [-5.59, 4.06, 23.9], [-9.6, 1.62, 23.86], [-9.62, 6.57, 24.48], [-6.8, 7.36, 24.97], [-11.07, 6.65, 25.43], [-8.23, 6.55, 25.53], [-6.04, 3.75, 25.56], [-9.69, 1.49, 25.61], [-6.84, 1.07, 25.91], [-5.58, 2.19, 26.26], [-8.3, 1.71, 26.8], [-8.82, 2.07, 40.81], [-10.69, 0.13, 38.87], [-8.82, 2.07, 36.96], [-10.69, 0.13, 35.1], [-8.82, 2.07, 33.28], [-10.67, 0.18, 31.29], [-8.78, 2.3, 29.28], [-10.34, 7.62, 27.42], [-5.08, 2.07, 40.81], [-6.95, 0.13, 38.87], [-5.08, 2.07, 36.96], [-6.95, 0.13, 35.1], [-5.08, 2.07, 33.28], [-6.98, 0.18, 31.37], [-5.3, 2.26, 29.13], [-6.89, 7.24, 27.76], [-1.34, 2.07, 40.81], [-3.21, 0.13, 38.87], [-1.33, 2.07, 36.96], [-3.21, 0.13, 35.1], [-1.34, 2.07, 33.28], [-3.18, 0.31, 31.3], [-1.14, 2.35, 29.0], [-3.35, 0.13, 27.4], [-8.82, 5.94, 40.81], [-10.69, 4.01, 38.87], [-8.82, 5.94, 36.96], [-10.69, 4.01, 35.1], [-8.82, 5.94, 33.28], [-10.74, 3.93, 31.47], [-8.97, 5.52, 29.44], [-1.17, 5.08, 26.6], [-5.08, 5.94, 40.81], [-6.95, 4.01, 38.87], [-5.08, 5.94, 36.96], [-6.95, 4.01, 35.1], [-5.08, 5.94, 33.28], [-6.95, 3.98, 31.45], [-4.95, 5.89, 29.77], [-8.33, 4.29, 25.78], [-1.34, 5.94, 40.81], [-3.21, 4.01, 38.87], [-1.33, 5.94, 36.96], [-3.21, 4.01, 35.1], [-1.34, 5.94, 33.28], [-3.17, 3.9, 31.35], [-1.37, 5.96, 29.56], [-4.54, 4.79, 26.87]], "relaxed_positions_A": [[-0.04, 0.75, 7.19], [-2.97, 2.34, 7.81], [-4.02, 1.05, 7.33], [-1.34, 1.63, 7.66], [-3.43, 3.83, 7.46], [-5.53, 6.88, 7.68], [-2.66, 6.31, 8.04], [-3.93, 7.31, 8.29], [-1.16, 6.42, 8.8], [-1.21, 1.58, 9.48], [-2.96, 4.72, 8.78], [-1.27, 4.86, 9.47], [-2.72, 2.3, 9.63], [-4.03, 7.73, 9.96], [-1.15, 7.7, 9.97], [-5.45, 2.43, 9.97], [-4.15, 4.97, 10.09], [-0.03, 4.11, 10.4], [-4.01, 1.61, 10.49], [-4.0, 6.41, 11.04], [-1.17, 7.4, 11.64], [-5.39, 6.51, 12.06], [-2.6, 6.5, 12.04], [-0.32, 3.87, 12.14], [-4.08, 1.69, 12.21], [-1.28, 1.16, 12.52], [-0.0, 2.3, 12.79], [-0.0, 5.22, 13.17], [-2.81, 1.35, 13.34], [-2.81, 6.17, 13.72], [-4.08, 5.03, 13.99], [-1.28, 5.56, 14.3], [-3.12, 7.74, 14.37], [-5.4, 2.66, 14.47], [-2.59, 2.63, 14.49], [-3.97, 3.56, 14.91], [-1.17, 2.56, 15.49], [-1.17, 5.5, 16.03], [-2.81, 0.22, 16.06], [-1.28, 1.03, 16.3], [-2.59, 6.32, 16.59], [-3.97, 3.87, 16.61], [-1.16, 3.87, 16.61], [-5.4, 6.32, 16.63], [-4.08, 1.03, 16.91], [-0.0, 0.22, 17.16], [-3.97, 5.5, 17.18], [-3.97, 2.56, 17.73], [-1.17, 3.56, 18.31], [-5.4, 2.63, 18.72], [-2.59, 2.66, 18.74], [-0.32, 0.0, 18.84], [-4.08, 5.56, 18.92], [-1.28, 5.03, 19.22], [-0.0, 6.17, 19.49], [-0.0, 1.35, 19.88], [-2.81, 5.22, 20.04], [-2.81, 2.3, 20.43], [-4.08, 1.16, 20.7], [-1.28, 1.69, 20.99], [-3.1, 3.88, 21.11], [-5.38, 6.53, 21.18], [-2.58, 6.48, 21.22], [-3.96, 7.43, 21.62], [-1.16, 6.44, 22.22], [-1.15, 1.66, 22.71], [-2.8, 4.11, 22.81], [-1.25, 4.92, 23.11], [-2.58, 2.46, 23.3], [-3.97, 7.74, 23.31], [-1.17, 0.04, 23.28], [-5.37, 2.47, 23.29], [-4.08, 4.89, 23.73], [-11.12, 4.1, 23.88], [-3.97, 1.62, 23.87], [-3.97, 6.47, 24.5], [-1.22, 7.54, 25.0], [-5.33, 6.59, 25.56], [-2.59, 6.58, 25.53], [-10.99, 3.87, 25.57], [-4.04, 1.7, 25.6], [-1.31, 1.28, 25.88], [-11.2, 2.35, 26.37], [-2.62, 2.56, 26.49], [-5.66, 0.75, 7.19], [-8.59, 2.34, 7.81], [-9.63, 1.05, 7.33], [-6.95, 1.63, 7.66], [-9.04, 3.83, 7.46], [-11.15, 6.88, 7.68], [-8.28, 6.31, 8.04], [-9.55, 7.31, 8.29], [-6.77, 6.42, 8.8], [-6.82, 1.58, 9.48], [-8.57, 4.72, 8.78], [-6.88, 4.86, 9.47], [-8.33, 2.3, 9.63], [-9.64, 7.73, 9.96], [-6.77, 7.7, 9.97], [-11.06, 2.43, 9.97], [-9.76, 4.97, 10.09], [-5.64, 4.11, 10.4], [-9.63, 1.61, 10.49], [-9.61, 6.41, 11.04], [-6.79, 7.4, 11.64], [-11.0, 6.51, 12.06], [-8.21, 6.5, 12.04], [-5.93, 3.87, 12.14], [-9.7, 1.69, 12.21], [-6.89, 1.16, 12.52], [-5.61, 2.3, 12.79], [-5.61, 5.22, 13.17], [-8.42, 1.35, 13.34], [-8.42, 6.17, 13.72], [-9.7, 5.03, 13.99], [-6.89, 5.56, 14.3], [-8.74, 7.74, 14.37], [-11.01, 2.66, 14.47], [-8.2, 2.63, 14.49], [-9.59, 3.56, 14.91], [-6.78, 2.56, 15.49], [-6.78, 5.5, 16.03], [-8.42, 0.22, 16.06], [-6.89, 1.03, 16.3], [-8.2, 6.32, 16.59], [-9.58, 3.87, 16.61], [-6.78, 3.87, 16.61], [-11.01, 6.32, 16.63], [-9.7, 1.03, 16.91], [-5.61, 0.22, 17.16], [-9.59, 5.5, 17.18], [-9.59, 2.56, 17.73], [-6.78, 3.56, 18.31], [-11.01, 2.63, 18.72], [-8.2, 2.66, 18.74], [-5.93, 0.0, 18.84], [-9.7, 5.56, 18.92], [-6.89, 5.03, 19.22], [-5.61, 6.17, 19.49], [-5.61, 1.35, 19.88], [-8.42, 5.22, 20.04], [-8.42, 2.3, 20.43], [-9.7, 1.16, 20.7], [-6.9, 1.69, 21.02], [-8.74, 3.87, 21.08], [-11.0, 6.51, 21.19], [-8.19, 6.49, 21.2], [-9.58, 7.42, 21.6], [-6.76, 6.44, 22.19], [-6.77, 1.64, 22.75], [-8.39, 4.13, 22.74], [-6.87, 4.92, 23.04], [-8.19, 2.5, 23.37], [-9.57, 0.03, 23.27], [-6.77, 0.0, 23.3], [-10.97, 2.49, 23.25], [-9.6, 4.97, 23.67], [-5.63, 4.06, 23.93], [-9.61, 1.63, 23.88], [-9.61, 6.57, 24.49], [-6.77, 7.37, 24.99], [-11.05, 6.64, 25.45], [-8.21, 6.56, 25.53], [-6.13, 3.78, 25.57], [-9.72, 1.52, 25.61], [-6.85, 1.07, 25.96], [-5.59, 2.24, 26.34], [-8.33, 1.72, 26.76], [-8.77, 2.16, 40.61], [-10.64, 0.22, 38.67], [-8.77, 2.16, 36.77], [-10.64, 0.22, 34.9], [-8.77, 2.16, 33.08], [-10.62, 0.24, 31.22], [-8.7, 2.29, 29.27], [-10.3, 7.63, 27.38], [-5.03, 2.16, 40.61], [-6.9, 0.22, 38.67], [-5.03, 2.16, 36.77], [-6.9, 0.22, 34.9], [-5.03, 2.16, 33.08], [-6.94, 0.26, 31.25], [-5.24, 2.26, 29.14], [-7.0, 7.27, 27.77], [-1.29, 2.16, 40.61], [-3.16, 0.22, 38.67], [-1.29, 2.16, 36.77], [-3.16, 0.22, 34.9], [-1.29, 2.16, 33.08], [-3.1, 0.39, 31.25], [-1.14, 2.36, 28.98], [-3.36, 0.14, 27.32], [-8.77, 6.03, 40.61], [-10.64, 4.1, 38.67], [-8.77, 6.03, 36.77], [-10.64, 4.1, 34.9], [-8.77, 6.03, 33.08], [-10.71, 4.0, 31.35], [-9.0, 5.53, 29.33], [-1.2, 5.06, 26.64], [-5.03, 6.03, 40.61], [-6.9, 4.1, 38.67], [-5.03, 6.03, 36.77], [-6.9, 4.1, 34.9], [-5.03, 6.03, 33.08], [-6.89, 4.1, 31.26], [-4.85, 6.05, 29.71], [-8.45, 4.34, 25.95], [-1.29, 6.03, 40.61], [-3.16, 4.1, 38.67], [-1.29, 6.03, 36.77], [-3.16, 4.1, 34.9], [-1.29, 6.03, 33.08], [-3.12, 3.99, 31.24], [-1.34, 6.07, 29.55], [-4.68, 4.81, 26.94]], "largest_force_eV_per_A": 0.074}, "notes_on_the_results": {"warnings": ["The slab of Si₃N₄ carries a field, by which its levels are put 0.45 eV lower at the interface than in its middle. The values are less sure for that.", "Alone, the slab of Si₃N₄ has states deep in its gap, as a face that isn't fully reconstructed does. Its bare levels, the dipole and the work may therefore be far from a real surface's, and so may the line-up where the crystals hardly bond.", "The joined cell has rearranged, moving an atom of Si in Si₃N₄ by 1.3 Å and an atom of Tm in TmMg by 2.3 Å, and another search could end elsewhere.", "Alone, the slab of Si₃N₄ has rearranged, moving an atom of Si by 2.0 Å. Its bare levels are that slab's, and the work is measured against it."]}, "run_times": ["structure search with the learned potential PET-MAD and D3 (216 atoms): 895 s on 16 vCPUs (AMD EPYC).", "r²SCAN+rVV10 potentials and edges of a bulk crystal in our DFT code (28 atoms): 8 s on 16 vCPUs (AMD EPYC).", "HSE06 band edges of a bulk crystal in our DFT code (28 atoms): 12 s on 16 vCPUs (AMD EPYC).", "r²SCAN+rVV10 relaxation of a slab in our DFT code, 7 runs (48 to 216 atoms): 32 to 1,210 s each on 16 vCPUs (AMD EPYC).", "r²SCAN+rVV10 single point of a slab in our DFT code, 7 runs (48 to 216 atoms): 26 to 520 s each on 16 vCPUs (AMD EPYC)."]}